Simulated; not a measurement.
{"series": "Wet etching by H₃O⁺ (hydrolysis), with 3 further water molecules: Si–H, with H or OH on the centre", "what_changes": "the number of OH groups on the centre", "about": "These values are gathered from the members' own records, and the series may have further members that aren't given here. A pair of members is compared in the methods that have both. The methods disagree on it if two put it in opposite orders, each by more than any stated margin, and it's otherwise too close to tell if one is within that margin. Signs are counted likewise. A percentage is null where the mean size is within the margin. Agreement between methods doesn't show that they're right.", "quantities": [{"quantity": "the free-energy barrier at 25 °C, in kJ/mol, as the largest rise from the separate reactants, their complex or an intermediate", "methods_and_checks": ["Each cluster is a free molecule, whose name gives the bond that breaks after a dash, or as atoms 1 and 2 of its SMILES, and one step's rate isn't a film's etch rate. The functionals' values are def2-TZVPD single points by PySCF 2.15.1, in SMD water unless another continuum is named, on B3LYP-D4's structures, which a learned potential proposed, and with B3LYP-D4's vibrations. Any CCSD(T) is Psi4 1.11's DLPNO, with MP2's correction to the basis limit and ωB97M-V's solvation. The separate reactants are the cluster alone, and the etchant with its waters, each at 1 mol/L but for water, which is pure. Every method's barrier is along the path whose top is the lowest found by ωB97M-V, though it may start from a minimum beside that path, and every method's highest free energy is on that same path, which needn't be the lowest by the other methods. These calculations missed their check against measurements. ωB97M-V's barriers are 13 kJ/mol (17%) off on average for molecules in water, and order 49 of 53 clearly different pairs rightly, but its differences are about as far off as the measured ones are large. Against films' etch rates it's 27 kJ/mol (30%) off for Si, Ge and their compounds, and 44 (54%) too low for metals' oxides. It orders only 24 of 35 clear pairs of films rightly, and wrongly makes nitride faster than silica in dilute HF, and Ge slower than Si in H₂O₂.", "H₃O⁺ has to stay beside the bond, and one of its own few waters attacks, so its barrier is probably higher than in a bath. ", "Water's own path also runs in such a bath, so a barrier above water's doesn't mean that this etchant slows the step."], "members": [{"member": "SiH₃–H", "note": "Direct.", "PBE0-D3(BJ)": 124.2, "r²SCAN-D4": 116.9, "LC-ωPBE-D3(BJ)": 131.9, "CCSD(T)": 137.9, "ωB97M-V in C-PCM": 128.6}, {"member": "Si(OH)₃–H", "note": "Associative. Its record lists a doubt.", "PBE0-D3(BJ)": 113.9, "r²SCAN-D4": 99.6, "LC-ωPBE-D3(BJ)": 122.7, "CCSD(T)": 127.7, "ωB97M-V in C-PCM": 123.6}]}, {"quantity": "the path's highest free energy above the separate reactants at 25 °C, in kJ/mol", "methods_and_checks": ["Each cluster is a free molecule, whose name gives the bond that breaks after a dash, or as atoms 1 and 2 of its SMILES, and one step's rate isn't a film's etch rate. The functionals' values are def2-TZVPD single points by PySCF 2.15.1, in SMD water unless another continuum is named, on B3LYP-D4's structures, which a learned potential proposed, and with B3LYP-D4's vibrations. Any CCSD(T) is Psi4 1.11's DLPNO, with MP2's correction to the basis limit and ωB97M-V's solvation. The separate reactants are the cluster alone, and the etchant with its waters, each at 1 mol/L but for water, which is pure. Every method's barrier is along the path whose top is the lowest found by ωB97M-V, though it may start from a minimum beside that path, and every method's highest free energy is on that same path, which needn't be the lowest by the other methods. These calculations missed their check against measurements. ωB97M-V's barriers are 13 kJ/mol (17%) off on average for molecules in water, and order 49 of 53 clearly different pairs rightly, but its differences are about as far off as the measured ones are large. Against films' etch rates it's 27 kJ/mol (30%) off for Si, Ge and their compounds, and 44 (54%) too low for metals' oxides. It orders only 24 of 35 clear pairs of films rightly, and wrongly makes nitride faster than silica in dilute HF, and Ge slower than Si in H₂O₂.", "H₃O⁺ has to stay beside the bond, and one of its own few waters attacks, so its barrier is probably higher than in a bath. ", "Water's own path also runs in such a bath, so a barrier above water's doesn't mean that this etchant slows the step."], "members": [{"member": "SiH₃–H", "PBE0-D3(BJ)": 124.2, "r²SCAN-D4": 116.9, "LC-ωPBE-D3(BJ)": 131.9, "CCSD(T)": 137.9, "ωB97M-V in C-PCM": 128.6}, {"member": "Si(OH)₃–H", "PBE0-D3(BJ)": 113.9, "r²SCAN-D4": 99.6, "LC-ωPBE-D3(BJ)": 122.7, "CCSD(T)": 127.7, "ωB97M-V in C-PCM": 123.6}]}]}